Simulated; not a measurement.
{"material": "amorphous Si₈₁Ta₁₄Ti₅ oxide", "family": "silicate, aluminate and oxynitride glasses", "design": {"Al": 0, "Mg": 0, "Sr": 0, "La": 0, "Y": 0, "Sc": 0, "Ta": 14, "Ti": 5, "nitrogen": 0}, "nominal_atomic_percent": {"Si": 26.38, "Ta": 4.56, "Ti": 1.63, "O": 67.43}, "method": "One small cell of this glass, which a learned potential quenched from the melt. r²SCAN in the DFT code relaxed the atoms without spin, in a cell whose volume the potential had set, and HSE06 was run on the result. A gap lies between a cell's highest filled and lowest empty levels at Γ, so tail and defect states count. The formation energy is from the elements' crystals and O₂ and N₂ molecules, with no correction. The quench is many orders of magnitude faster than any real melt's, and the glass has no hydrogen or pores, so a deposited film may be denser or lighter. This composition may crystallise or unmix when it is really melted.", "check_against_measurements": "None of these values has been checked against measurements.", "atoms_in_the_cell": {"O": 54, "Si": 21, "Ta": 4, "Ti": 1}, "shows_crystalline_order": false, "formation_energy_ev_per_atom": -2.916, "r2scan_gap_ev": 4.453, "hse06_gap_ev": 5.65, "relaxation": {"converged": true, "steps": 12, "energy_change_ev": -0.161, "largest_force_left_ev_per_angstrom": 0.035}, "structure_from_the_learned_potential": {"cubic_cell_side_angstrom": 10.762, "positions_angstrom": {"O": [[5.636, 9.484, 1.468], [8.24, 2.93, 1.329], [4.295, 6.285, 8.759], [6.83, 6.358, 7.528], [2.988, 9.234, 1.85], [3.906, 10.314, 10.339], [4.649, 10.22, 4.981], [0.03, 9.456, 5.939], [7.569, 1.575, 8.951], [9.157, 7.615, 4.53], [10.311, 6.348, 6.599], [9.522, 2.822, 8.422], [10.21, 8.728, 8.409], [5.848, 0.72, 3.04], [6.159, 4.207, 4.647], [0.848, 9.062, 3.391], [7.393, 4.327, 9.201], [6.494, 6.5, 10.199], [6.656, 6.82, 4.362], [3.802, 10.136, 7.499], [1.301, 10.557, 8.07], [8.833, 1.217, 4.047], [1.733, 7.228, 8.261], [3.727, 2.027, 8.651], [1.418, 0.49, 4.687], [1.295, 3.103, 4.442], [9.827, 5.207, 1.032], [7.662, 5.148, 2.619], [2.501, 8.905, 5.451], [9.872, 0.648, 10.153], [1.152, 7.294, 1.475], [9.52, 0.297, 7.58], [1.723, 1.053, 10.34], [1.418, 4.415, 2.208], [4.277, 7.824, 0.072], [3.603, 1.735, 4.001], [4.806, 7.958, 6.333], [2.45, 4.26, 7.899], [5.843, 8.452, 8.646], [7.235, 9.248, 3.6], [0.078, 1.255, 1.716], [5.805, 1.723, 5.458], [8.552, 5.152, 5.089], [7.339, 3.285, 6.841], [7.313, 8.584, 6.217], [0.238, 5.606, 4.217], [7.962, 0.027, 1.629], [0.512, 5.571, 9.639], [9.84, 3.597, 3.055], [8.909, 6.499, 9.152], [4.726, 3.681, 6.787], [2.703, 5.305, 0.014], [2.603, 2.097, 6.395], [0.62, 9.684, 0.752]], "Si": [[6.023, 3.231, 5.938], [6.204, 7.84, 7.164], [4.967, 0.906, 4.368], [9.772, 6.212, 5.087], [8.841, 4.314, 1.917], [1.406, 8.853, 1.899], [3.392, 3.06, 7.429], [10.682, 9.965, 7.468], [7.881, 3.083, 8.331], [1.201, 9.665, 4.852], [9.189, 1.24, 8.829], [6.676, 10.216, 2.444], [2.216, 1.862, 4.85], [0.542, 4.166, 3.534], [0.433, 0.481, 0.323], [5.197, 7.291, 9.642], [7.429, 5.92, 9.012], [7.215, 5.316, 4.174], [7.6, 8.122, 4.669], [4.211, 9.264, 0.779], [3.922, 9.304, 6.108]], "Ta": [[10.596, 6.896, 8.341], [0.997, 5.586, 0.778], [2.931, 0.346, 8.935], [9.034, 1.45, 2.335]], "Ti": [[2.584, 5.73, 8.963]]}}, "structure_relaxed_by_dft": {"cubic_cell_side_angstrom": 10.762, "positions_angstrom": {"O": [[5.633, 9.46, 1.518], [8.225, 2.949, 1.241], [4.335, 6.262, 8.812], [6.732, 6.32, 7.499], [2.993, 9.235, 1.864], [3.933, 10.313, 10.363], [4.581, 10.245, 5.007], [10.758, 9.531, 5.95], [7.546, 1.565, 9.007], [9.163, 7.595, 4.515], [10.43, 6.35, 6.508], [9.498, 2.805, 8.499], [10.31, 8.727, 8.432], [5.858, 0.711, 3.085], [6.178, 4.195, 4.689], [0.839, 9.11, 3.406], [7.334, 4.307, 9.208], [6.578, 6.545, 10.174], [6.67, 6.795, 4.358], [3.762, 10.117, 7.528], [1.292, 10.644, 8.056], [8.679, 1.341, 3.951], [1.801, 7.178, 8.142], [3.704, 2.01, 8.649], [1.445, 0.519, 4.707], [1.296, 3.121, 4.403], [9.812, 5.23, 1.004], [7.666, 5.12, 2.633], [2.452, 8.906, 5.492], [9.854, 0.684, 10.259], [1.164, 7.303, 1.539], [9.472, 0.276, 7.67], [1.721, 1.015, 10.372], [1.404, 4.361, 2.122], [4.313, 7.824, 0.079], [3.614, 1.766, 3.967], [4.768, 7.958, 6.315], [2.449, 4.246, 7.951], [5.833, 8.446, 8.618], [7.255, 9.248, 3.628], [0.093, 1.172, 1.818], [5.761, 1.721, 5.511], [8.583, 5.137, 5.089], [7.377, 3.236, 6.856], [7.304, 8.538, 6.216], [0.229, 5.591, 4.113], [7.925, 0.014, 1.613], [0.543, 5.676, 9.634], [9.835, 3.557, 2.982], [8.922, 6.411, 8.911], [4.772, 3.703, 6.869], [2.693, 5.364, 0.031], [2.643, 2.146, 6.361], [0.632, 9.656, 0.749]], "Si": [[6.038, 3.226, 5.977], [6.163, 7.819, 7.14], [4.947, 0.922, 4.388], [9.802, 6.191, 5.035], [8.826, 4.307, 1.867], [1.413, 8.863, 1.92], [3.406, 3.073, 7.436], [10.685, 10.006, 7.496], [7.866, 3.058, 8.372], [1.192, 9.703, 4.872], [9.161, 1.237, 8.918], [6.677, 10.217, 2.478], [2.244, 1.897, 4.822], [0.525, 4.133, 3.452], [0.439, 0.473, 0.394], [5.246, 7.3, 9.65], [7.414, 5.892, 8.945], [7.235, 5.289, 4.185], [7.606, 8.096, 4.672], [4.22, 9.258, 0.802], [3.885, 9.303, 6.126]], "Ta": [[10.656, 6.906, 8.261], [0.99, 5.625, 0.774], [2.934, 0.342, 8.969], [8.991, 1.461, 2.256]], "Ti": [[2.619, 5.74, 8.964]]}}, "run_times": ["a learned potential's quench at 7 K/ps in LAMMPS, 4 melts to a run, 4 runs (399 atoms): 3,416 to 6,065 s each on 4 vCPUs (AMD EPYC).", "a learned potential's quench of 6 small cells in LAMMPS (80 atoms): 312 s on 4 vCPUs (AMD EPYC).", "r²SCAN relaxation, 6 runs (79 to 80 atoms): 34 to 112 s each on 16 vCPUs (AMD EPYC, Intel Xeon).", "r²SCAN single point, 6 runs (79 to 80 atoms): 6 to 11 s each on 16 vCPUs (AMD EPYC, Intel Xeon).", "HSE06 single point, 6 runs (79 to 80 atoms): 16 to 21 s each on 16 vCPUs (AMD EPYC, Intel Xeon)."]}